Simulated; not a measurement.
{"reaction": "ZrF4 + SiCl2 → Zr(SiCl2F)F3", "what": "Insertion in the gas: SiCl2 inserts into the Zr–F bond.", "about": "One reaction of two uncharged molecules in the gas. The first is a precursor for atomic layer or chemical vapour deposition, a fragment of one or the product of its earlier exchanges, and the other a co-reactant, etchant, by-product or radical that it may meet. Such reactions run where doses overlap, and are only analogues of those on a surface. The reaction was listed by rule, so the same pair may react faster in another way, and its molecules may never have been made. Each is taken as a monomer, though some, such as BH3 and many of Al's, dimerise. Formulas show which atoms are joined, and no multiple bonds.", "method": {"program": "PySCF 2.15.1, in Gaussian basis sets with density fitting. Elements beyond Kr have scalar-relativistic core potentials, and lighter ones no relativity.", "search": "The learned potential OrbMol-v2 searched each molecule's shapes, conformers and spins. It sought the path from random guesses with the bonds half made, and by drawing the free molecules together, and followed each saddle down on both sides. Isomers of one complex are taken to interconvert freely.", "structures": "The lowest few forms of each molecule and the lowest path's saddles were relaxed in ωB97X-D3(BJ), in def2-TZVP with def2-SVP on C and H. So were that path's intermediates, and the reactants' complex and the deepest one where the potential binds them by over 34 kJ/mol, in one whole spin. That functional also gave the harmonic vibrations (by finite differences), the dipoles, the Mayer bond orders and the Hirshfeld charges, whose free atoms are spherical, spin-restricted Hartree–Fock ones.", "energies": "Single points on those structures in def2-TZVPD, with no counterpoise correction. ωB97M-V is the main method, and each molecule has the spin that is lowest in it. Open shells are unrestricted, and so is a singlet saddle, pair's complex or molecule with a partly filled d shell, where ωB97X-D3(BJ) finds that lower. Those states were tested for stability only in that functional, from which the others start. The d⁰ molecules of Cr, Ru and Os were tested too, unless a doubt says otherwise, but are taken as open shells only where all four functionals prefer that by 8 kJ/mol or more, since exact exchange favours it. Other singlet molecules are restricted and untested. r²SCAN has no exact exchange, and usually puts barriers too low. Spin–orbit coupling is left out, but for the levels of free O, OH and halogen atoms, which are from separate first-order PBE0 runs in our DFT code.", "CCSD(T)": "On restricted Hartree–Fock orbitals with a frozen core, in def2-TZVPP, plus MP2's change on going to def2-QZVPP. It isn't extrapolated to a complete basis. Transition metals' outer s and p shells, and the d shells of Ga to Br and In to I, are correlated in these valence bases with no counterpoise correction, which overbinds their saddles and complexes (by up to 26 kJ/mol, or 39%, in a few tests in MP2).", "thermal_terms": "Ideal gases at 1 bar, of rigid rotors with unscaled harmonic vibrations, each in one conformer. The entropy of modes under about 100 cm⁻¹ is damped by Grimme's formula. All the methods share these terms."}, "known_errors": ["Against measurements on small molecules, ωB97M-V missed three of our five marks. Its reaction enthalpies are off by 7 kJ/mol on average (8%) in 27 cases with no transition metal, which passed, and by 20 (24%) in 14 with one, which missed. Its 16 rates of abstraction are off threefold on average, which passed. Its 12 other rates are off twentyfold, and their changes between like cases by 106%, which missed. The worst are its only two of transition metals: Ti(NMe2)4 with NH3 is ten million times too slow, for no known reason, and Fe(CO)4 with H2, which changes spin, 20,000 times too fast. Its 20 activation energies are off by 7 kJ/mol (42%), which missed. In that order CCSD(T), which lacks that Ti case, is off by 6%, 16%, elevenfold, eightfold and 21%. Four more cases have no calculated rate. Nearly all the rates are of silanes and germanes, and none is of Mo, W, Ru, Rh or Ir, nor of an exchange between centres, a silylation, an addition to an oxo or a transfer of O.", "In 47 random cases with a rate, most of them small, a separate search from other random starts gave one over ten times higher in 1 (2%), by 300,000 times, and over ten times lower in 2.", "DFT refines only the potential's lowest saddle for a stage, unless that fails. "], "molecules": {"ZrF4": {"spin": "singlet", "reacting_bonds": ["Zr–F 1.90 Å, order 0.92"], "charges_e": ["Zr +1.06"], "dipole_D": 0.01, "symmetry_number": 12}, "SiCl2": {"spin": "singlet", "dipole_D": 0.89, "symmetry_number": 2}, "Zr(SiCl2F)F3": {"spin": "singlet", "reacting_bonds": ["Zr–Si 2.68 Å, order 0.77", "Si–F 1.59 Å, order 1.17"], "charges_e": ["Zr +0.81", "Si +0.28"], "dipole_D": 0.53, "symmetry_number": 1}}, "the_parted_bond_in_the_product": "Zr–F 3.85 Å, order 0.00", "reaction_enthalpy_at_298_K_kJ_mol": {"ωB97M-V": -50.5, "PW6B95-D3(BJ)": -59.9, "PBE0-D3(BJ)": -66.8, "r²SCAN-D4": -70.6, "CCSD(T)": -58.7, "range": "20.1 kJ/mol, 33% of their mean size", "signs": "agree"}, "of_which_zero_point_kJ_mol": 6.2, "reaction_entropy_at_298_K_J_mol_K": -146.2, "ωB97M-V_reaction_free_energy_at_1_bar_kJ_mol": {"100 °C": 5.0, "200 °C": 20.8, "300 °C": 36.6, "400 °C": 52.3}, "paths": [{"whole_spin": "singlet", "tries": 192, "path": "The lowest found, which DFT didn't confirm whole, so it has no rate. A lower one may exist.", "stages": [{"no_barrier": "On the potential the free reactants can fall together into an intermediate with both the old and the new bonds with no barrier. ωB97X-D3(BJ) single points at 20 places on that approach, from +0 to -134 kJ/mol over those molecules in their lowest spins, show none over 4 kJ/mol, though one between two of them wouldn't show, and that functional and basis tend to bind more than ωB97M-V does."}, {"no_saddle_in_DFT": "The potential has one between an intermediate with both the old and the new bonds and the product. DFT converged one from it, but its descents didn't reach those minima.", "electronic_energy_of_the_potentials_saddle_over_the_free_reactants_kJ_mol": {"ωB97M-V": -36.0, "PW6B95-D3(BJ)": -44.6, "PBE0-D3(BJ)": -53.3, "r²SCAN-D4": -57.1, "range": "21.1 kJ/mol, 44% of their mean size", "signs": "agree"}}], "lowest_complexes_found": [{"what": "an intermediate with both the old and the new bonds", "enthalpy_over_the_free_reactants_at_298_K_kJ_mol": {"ωB97M-V": -97.6, "PW6B95-D3(BJ)": -97.4, "PBE0-D3(BJ)": -87.5, "r²SCAN-D4": -94.5, "range": "10.1 kJ/mol, 11% of their mean size", "signs": "agree"}, "entropy_at_298_K_J_mol_K": -161.2, "parting": ["Zr–F 2.30 Å, order 0.24"], "forming": ["Zr–Si 3.14 Å, order 0.04", "Si–F 1.73 Å, order 0.78"], "other_bonds_between_the_two": ["Zr–Cl 2.68 Å, order 0.41", "Zr–Cl 2.68 Å, order 0.41"], "charge_on_the_first_reactants_atoms_e": -0.14}]}], "notes_on_the_results": {"doubts": ["In the product an atom bridges the metal and a Si (Si–Cl 2.19 Å, order 0.87), which its formula doesn't show."]}, "run_times": ["search over shapes, conformers and spins, with the learned potential OrbMol-v2, 3 runs (3 to 8 atoms): 10 to 24 s each on 4 vCPUs (AMD EPYC).", "ωB97X-D3(BJ) relaxations and vibrations, and single points in four functionals, in PySCF, 2 runs (5 to 8 atoms): 78 to 996 s each on 8 vCPUs (AMD EPYC).", "ωB97X-D3(BJ) relaxations and vibrations, and single points in four functionals, in PySCF (3 atoms): 74 s on 4 vCPUs (AMD EPYC).", "search for a reaction's path, with the learned potential OrbMol-v2, 2 runs (8 atoms): 107 to 257 s each on 16 vCPUs (AMD EPYC).", "ωB97X-D3(BJ) single points along a path, in PySCF (8 atoms): 143 s on 8 vCPUs (AMD EPYC).", "ωB97X-D3(BJ) saddle search and vibrations, and single points in four functionals, in PySCF (8 atoms): 1,447 s on 8 vCPUs (AMD EPYC).", "ωB97X-D3(BJ) relaxation of a complex, its vibrations, and single points in four functionals, in PySCF, 2 runs (8 atoms): 572 to 631 s each on 8 vCPUs (AMD EPYC).", "CCSD(T) in a triple-zeta basis, and MP2 in that and a quadruple-zeta one, in PySCF (5 atoms): 151 s on 8 vCPUs (AMD EPYC).", "CCSD(T) in a triple-zeta basis, and MP2 in that and a quadruple-zeta one, in PySCF (3 atoms): 32 s on 4 vCPUs (AMD EPYC).", "CCSD(T) in a triple-zeta basis, and MP2 in that and a quadruple-zeta one, in PySCF (8 atoms): 1,131 s on 16 vCPUs (AMD EPYC)."]}